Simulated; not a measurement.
{"material": "amorphous Si₈₅Ti₁₀Sc₅ oxide", "family": "silicate, aluminate and oxynitride glasses", "design": {"Al": 0, "Mg": 0, "Sr": 0, "La": 0, "Y": 0, "Sc": 5, "Ta": 0, "Ti": 10, "nitrogen": 0}, "nominal_atomic_percent": {"Si": 28.57, "Ti": 3.36, "Sc": 1.68, "O": 66.39}, "method": "One small cell of this glass, which a learned potential quenched from the melt. r²SCAN in the DFT code relaxed the atoms without spin, in a cell whose volume the potential had set, and HSE06 was run on the result. A gap lies between a cell's highest filled and lowest empty levels at Γ, so tail and defect states count. The formation energy is from the elements' crystals and O₂ and N₂ molecules, with no correction. The quench is many orders of magnitude faster than any real melt's, and the glass has no hydrogen or pores, so a deposited film may be denser or lighter. This composition may crystallise or unmix when it is really melted.", "check_against_measurements": "None of these values has been checked against measurements.", "atoms_in_the_cell": {"O": 53, "Sc": 2, "Si": 23, "Ti": 2}, "shows_crystalline_order": false, "formation_energy_ev_per_atom": -2.957, "r2scan_gap_ev": 3.624, "hse06_gap_ev": 4.943, "relaxation": {"converged": true, "steps": 5, "energy_change_ev": -0.111, "largest_force_left_ev_per_angstrom": 0.053}, "structure_from_the_learned_potential": {"cubic_cell_side_angstrom": 10.71, "positions_angstrom": {"O": [[4.866, 9.665, 10.632], [3.38, 2.018, 0.469], [5.349, 3.106, 1.971], [1.67, 7.326, 1.058], [6.055, 1.224, 0.185], [5.58, 2.947, 4.948], [7.921, 4.139, 4.418], [4.791, 7.373, 6.327], [6.254, 5.219, 6.105], [4.23, 0.953, 3.874], [10.241, 0.147, 5.057], [8.701, 10.19, 7.126], [9.464, 1.957, 6.95], [6.899, 8.453, 7.165], [5.897, 6.097, 8.535], [10.623, 4.354, 4.185], [0.363, 9.811, 2.505], [9.79, 8.172, 0.501], [1.731, 3.798, 6.206], [1.143, 9.602, 9.978], [3.075, 3.283, 4.117], [5.303, 9.78, 2.584], [8.085, 6.309, 10.5], [3.037, 2.518, 8.562], [8.147, 6.679, 2.518], [7.921, 3.582, 8.587], [0.63, 8.474, 4.799], [9.145, 6.438, 4.877], [6.335, 5.311, 1.059], [3.801, 1.617, 6.305], [10.522, 6.005, 9.92], [1.752, 8.467, 7.541], [3.937, 4.983, 7.301], [8.978, 8.052, 8.723], [3.305, 9.161, 4.316], [5.17, 0.812, 8.522], [7.172, 9.986, 9.309], [3.785, 5.268, 1.443], [4.831, 3.578, 10.155], [2.218, 6.091, 5.67], [5.578, 9.809, 5.275], [6.481, 8.017, 1.001], [2.184, 5.964, 3.208], [9.404, 4.527, 6.591], [8.966, 8.893, 3.781], [6.825, 7.637, 4.609], [2.884, 10.643, 8.234], [1.916, 4.176, 10.286], [0.424, 0.08, 7.652], [4.007, 7.744, 1.752], [5.575, 5.167, 3.563], [1.557, 5.589, 8.188], [10.532, 3.608, 8.789]], "Sc": [[2.293, 8.119, 5.667], [6.689, 4.727, 9.587]], "Si": [[9.295, 4.826, 5.01], [9.921, 0.428, 6.651], [7.284, 6.66, 1.185], [8.299, 7.446, 3.962], [7.958, 9.181, 8.117], [5.105, 8.823, 1.318], [3.146, 3.175, 10.01], [0.733, 4.823, 9.322], [1.511, 9.806, 8.37], [2.864, 6.581, 1.891], [6.346, 4.34, 4.766], [6.04, 8.36, 5.82], [10.457, 9.547, 4.034], [4.987, 2.332, 0.62], [9.42, 7.167, 10.004], [9.292, 3.377, 7.736], [3.73, 1.222, 7.851], [2.371, 5.066, 6.927], [5.809, 0.01, 9.793], [5.214, 5.951, 7.102], [4.116, 2.239, 4.827], [4.555, 10.092, 4.005], [5.164, 4.724, 2.081]], "Ti": [[1.738, 4.564, 4.432], [0.699, 8.87, 0.912]]}}, "structure_relaxed_by_dft": {"cubic_cell_side_angstrom": 10.71, "positions_angstrom": {"O": [[4.868, 9.687, 10.665], [3.382, 2.029, 0.478], [5.371, 3.125, 1.95], [1.68, 7.331, 1.042], [6.064, 1.236, 0.199], [5.616, 2.916, 4.953], [7.951, 4.131, 4.387], [4.817, 7.326, 6.315], [6.306, 5.178, 6.101], [4.222, 0.948, 3.897], [10.212, 0.155, 5.043], [8.68, 10.192, 7.122], [9.447, 1.951, 6.961], [6.885, 8.425, 7.188], [5.904, 6.034, 8.523], [10.646, 4.359, 4.182], [0.36, 9.786, 2.489], [9.787, 8.159, 0.507], [1.707, 3.789, 6.18], [1.139, 9.597, 9.969], [3.124, 3.315, 4.117], [5.317, 9.797, 2.616], [8.082, 6.324, 10.515], [3.0, 2.53, 8.574], [8.146, 6.672, 2.53], [7.948, 3.627, 8.596], [0.58, 8.484, 4.803], [9.165, 6.44, 4.872], [6.332, 5.337, 1.066], [3.799, 1.657, 6.321], [10.509, 6.001, 9.876], [1.76, 8.473, 7.517], [3.954, 4.947, 7.254], [8.961, 8.065, 8.736], [3.283, 9.16, 4.31], [5.141, 0.833, 8.556], [7.153, 9.996, 9.31], [3.778, 5.287, 1.462], [4.829, 3.582, 10.14], [2.236, 6.065, 5.663], [5.556, 9.788, 5.307], [6.483, 8.03, 1.029], [2.189, 6.013, 3.233], [9.412, 4.519, 6.574], [8.951, 8.906, 3.762], [6.836, 7.634, 4.615], [2.862, 10.656, 8.238], [1.9, 4.176, 10.306], [0.404, 0.061, 7.637], [4.002, 7.774, 1.786], [5.582, 5.145, 3.569], [1.595, 5.567, 8.187], [10.546, 3.596, 8.771]], "Sc": [[2.244, 8.103, 5.629], [6.709, 4.718, 9.599]], "Si": [[9.317, 4.827, 4.99], [9.906, 0.423, 6.638], [7.284, 6.674, 1.201], [8.308, 7.453, 3.967], [7.941, 9.192, 8.117], [5.116, 8.843, 1.345], [3.135, 3.175, 10.022], [0.739, 4.815, 9.302], [1.494, 9.796, 8.356], [2.861, 6.613, 1.915], [6.381, 4.311, 4.748], [6.036, 8.343, 5.828], [10.436, 9.56, 4.022], [4.983, 2.341, 0.613], [9.416, 7.171, 10.0], [9.301, 3.377, 7.72], [3.705, 1.233, 7.861], [2.378, 5.037, 6.91], [5.796, 0.022, 9.805], [5.238, 5.91, 7.067], [4.131, 2.249, 4.835], [4.54, 10.081, 4.034], [5.159, 4.736, 2.079]], "Ti": [[1.755, 4.576, 4.43], [0.696, 8.869, 0.9]]}}, "run_times": ["a learned potential's quench at 7 K/ps in LAMMPS, 4 melts to a run, 4 runs (399 to 401 atoms): 4,382 to 4,524 s each on 4 vCPUs (AMD EPYC).", "a learned potential's quench of 6 small cells in LAMMPS (80 atoms): 220 s on 4 vCPUs (AMD EPYC).", "r²SCAN relaxation, 6 runs (80 atoms): 37 to 111 s each on 16 vCPUs (AMD EPYC, Intel Xeon).", "r²SCAN single point, 6 runs (80 atoms): 6 to 10 s each on 16 vCPUs (AMD EPYC, Intel Xeon).", "HSE06 single point, 6 runs (80 atoms): 12 to 37 s each on 16 vCPUs (AMD EPYC, Intel Xeon)."]}